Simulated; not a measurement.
{"property": "how strain changes a point defect's energies", "host": "crystalline InGaZnO4 with Ga and Zn ordered", "formula": "InGaZnO4", "defect": "Zn on a site of Ga paired with an interstitial H", "symbol": "Zn_Ga–H_i", "method": "Plane-wave PAW DFT, in a supercell of 168 sites with one k-point away from Γ, Gaussian smearing of 0.01 eV and no symmetry, at 0 K and without vibrations, dispersion or spin–orbit coupling. Each charge starts from its own lowest site, structure and spin, which a search of many sites, rebonded shapes and random moves had found in r²SCAN and HSE06, without strain and with an older build. HSE06 relaxed the atoms to 0.005 eV/Å without strain, and to 0.01 at each strain of the series. DD-r²SCAN, r²SCAN and HSEsol each moved the atoms again, without strain. Each method has its own lattice and elastic constants, and its cutoff's middle is 510 eV in HSE06, 570 eV in DD-r²SCAN, 570 eV in r²SCAN and 570 eV in HSEsol. DD-r²SCAN is a dielectric-dependent global hybrid on r²SCAN, whose 24.7% of exact exchange is the inverse of r²SCAN's optical permittivity. Each relaxed cell was searched for lower electronic states, with an open shell's net spin held. A strained one starts from the unstrained structure and magnetic order, so another form may come lower under strain. Dipoles come from the stress less the perfect supercell's, averaged over the defect's own symmetry. Charged formation energies have Kumagai and Oba's correction, with r²SCAN's static permittivity and its slope in the strain. Their dipoles take the band edge's own slope, in place of the program's estimated offset.", "known_error": "Against measurements, and as a share of their mean size, HSE06 missed the volumes of 12 dopants in Si, Ge, GaAs and diamond by 20% on average, the pressure shifts of 16 levels in Si, Ge, GaAs and InP by 19%, and the traceless dipoles of 6 defects in Si and diamond by 26%, with every clear sign right. Most of those levels' shifts are largely the band's own. No other host was checked, and so no oxide or nitride.", "definitions": "Strain and stress are positive in tension. The conventional cell's a lies along x and its b in the plane of x and y, and tensors are listed as xx, yy, zz, yz, xz and xy. The elastic dipole is minus the formation energy's slope in the strain, with the atoms' chemical potentials fixed. The relaxation volume is that energy's slope in the pressure, where 1 Å³ is 6.24 meV/GPa. It's the crystal's change of volume at a fixed number of sites. An atom's listed neighbours are only its nearest, and may leave out bonds that are over about a tenth longer. A charged defect's values depend on where its electrons go, and have the Fermi level tied to the valence band's top unless they name the conduction band. Where a strain splits either edge, dipoles and slopes take its mean, while the series takes the highest valence state and the lowest conduction one. Under biaxial strain the crystal is a film on the named plane with a free face, and under uniaxial stress a bar along the named direction with free sides, both by linear elasticity. The values hold only for the printed form and its copies under the host's symmetry. Any form on an unlike site or along an unlike bond wasn't strained, though it can lie close in energy and have slopes of the other sign.", "notes": ["All the methods share a supercell and k-point that needn't have the host's symmetry. Where an unpaired electron has nearly equal orbitals to choose from, that can pick one or turn the dipole.", "r²SCAN has no value for the charge +1, since its spin was shared out differently.", "HSEsol has no value for the charge +1, since its spin was shared out differently."], "host_crystal": {"space_group": "P2/m", "a_b_c_Å": {"HSE06": [5.751, 3.292, 8.862], "DD-r²SCAN": [5.718, 3.272, 8.774], "r²SCAN": [5.758, 3.296, 8.828], "HSEsol": [5.709, 3.269, 8.758]}, "β_in_HSE06_degrees": 103.1, "volume_per_atom_Å3": {"HSE06": 11.67, "DD-r²SCAN": 11.42, "r²SCAN": 11.65, "HSEsol": 11.37}, "bulk_modulus_GPa": {"HSE06": 171, "DD-r²SCAN": 189, "r²SCAN": 176, "HSEsol": 187}, "elastic_constants_in_HSE06_GPa": {"C11": 278, "C12": 146, "C13": 133, "C15": 8, "C22": 283, "C23": 132, "C25": -10, "C33": 206, "C35": 2, "C44": 73, "C46": -11, "C55": 71, "C66": 66}, "band_gap_eV": {"HSE06": 3.03, "DD-r²SCAN": 4.2, "r²SCAN": 1.79, "HSEsol": 3.04}, "gap_under_pressure_meV_per_GPa": {"HSE06": 23.1, "DD-r²SCAN": 23.0, "r²SCAN": 19.7, "HSEsol": 22.7}, "dipole_to_add_per_unit_charge_for_the_conduction_band_in_HSE06_eV": [6.1, 8.3, 1.0, 0.0, 0.0, 0.0]}, "states": [{"charge": 1, "net_spin_μB": 1, "structure_in_HSE06": {"point_group_within_0.04_Å": "1", "in_words": "One H lies between the sites, with 1 O at 0.96 Å. One Zn has 5 O at 1.93 to 2.17 Å and 1 H at 2.21 Å, and lies on a site of Ga, which in the perfect crystal has 5 neighbours at a mean 1.95 Å. The host's other largest moves are O by 0.34 Å. The largest moments, in μB, are 0.72 on O.", "nearest_atoms_Å": ["Zn 1.00 -0.07 -0.48", "H -0.99 0.07 0.47", "O -1.03 0.03 -0.49", "O 1.90 -1.75 -0.77", "O 0.89 0.04 1.55", "O 1.87 1.79 -0.64", "O 0.84 0.07 -2.64"]}, "Bader_charges_and_volumes_in_HSE06": "H +0.57 e and 1.5 Å³; Zn +1.37 e and 9.8 Å³; the perfect host's Ga +1.99 e and 8.0 Å³; the perfect host's In +1.98 e and 11.6 Å³; the perfect host's O -1.33 e and 13.1 Å³; the perfect host's Zn +1.35 e and 9.8 Å³", "elastic_dipole_eV": {"HSE06": [7.7, 7.1, 14.0, 0.3, -0.3, -0.5], "DD-r²SCAN": [8.3, 7.8, 15.3, 0.1, -0.2, -0.5]}, "relaxation_volume_Å3": {"HSE06": 10.2, "DD-r²SCAN": 9.9}, "relaxation_volume_with_the_Fermi_level_at_the_conduction_band_Å3": {"HSE06": 13.9, "DD-r²SCAN": 13.5}, "slopes_of_the_formation_energy": {"meV_per_%_of_biaxial_strain": {"(0 0 1)": {"HSE06": 32, "DD-r²SCAN": 28}}, "meV_per_%_of_strain_under_uniaxial_stress": {"[1 0 0]": {"HSE06": 7, "DD-r²SCAN": 6}}}}, {"charge": 0, "net_spin_μB": 0, "structure_in_HSE06": {"point_group_within_0.1_Å": "m", "in_words": "One H lies between the sites, with 1 O at 0.97 Å. One Zn has 5 O at 1.95 to 2.18 Å and 1 H at 2.10 Å, and lies 0.21 Å from a site of Ga, which in the perfect crystal has 5 neighbours at a mean 1.95 Å. The host's other largest moves are O by 0.33 Å.", "nearest_atoms_Å": ["Zn 0.92 0.00 -0.51", "H -0.92 0.00 0.50", "O -1.17 0.00 -0.44", "O 0.67 0.00 1.59", "O 1.72 1.76 -0.73", "O 1.72 -1.76 -0.73", "O 0.64 0.00 -2.67"]}, "Bader_charges_and_volumes_in_HSE06": "H +0.58 e and 1.5 Å³; Zn +1.36 e and 9.8 Å³", "elastic_dipole_eV": {"HSE06": [6.1, 5.5, 9.1, 0.0, -0.6, 0.0], "DD-r²SCAN": [6.4, 5.7, 9.3, 0.0, -0.5, 0.0], "r²SCAN": [5.8, 5.2, 8.8, 0.0, -0.5, 0.0], "HSEsol": [6.0, 5.3, 8.9, 0.0, -0.8, 0.0]}, "relaxation_volume_Å3": {"HSE06": 7.1, "DD-r²SCAN": 6.5, "r²SCAN": 6.4, "HSEsol": 6.2}, "slopes_of_the_formation_energy": {"meV_per_%_of_biaxial_strain": {"(0 0 1)": {"HSE06": 1, "DD-r²SCAN": -6, "r²SCAN": -1, "HSEsol": -3}}, "meV_per_%_of_strain_under_uniaxial_stress": {"[1 0 0]": {"HSE06": -4, "DD-r²SCAN": -7, "r²SCAN": -5, "HSEsol": -6}}}}], "levels": [{"transition": "(+1/0)", "above_the_valence_band_eV": {"HSE06": 0.16, "DD-r²SCAN": 0.7}, "growth_of_its_distance_from_the_valence_band_meV_per_GPa": {"HSE06": -19, "DD-r²SCAN": -21}, "growth_of_its_distance_from_the_conduction_band_meV_per_GPa": {"HSE06": 42, "DD-r²SCAN": 44}}], "agreement_of_the_methods": "Each of the defect's volumes and slopes has 2 to 4 methods. Of the 6 that aren't close to zero, they agree on every sign, and their range is a median 6% of the largest size. They agree on the order of the charges' volumes.", "series_in_HSE06": {"hydrostatic_pressure": {"volume_change_%": [-1.5, 0.0, 1.5], "pressure_GPa": [2.68, 0.0, -2.45], "band_gap_eV": [3.092, 3.032, 2.974], "charge_+1": {"change_in_formation_energy_meV": [159, 0, -161], "the_same_at_the_conduction_band_meV": [219, 0, -220], "mean_distance_from_H_to_its_1_nearest_O_Å": [0.962, 0.962, 0.962], "mean_distance_from_Zn_to_its_4_nearest_O_Å": [2.003, 2.014, 2.026]}, "charge_0": {"change_in_formation_energy_meV": [114, 0, -114], "mean_distance_from_H_to_its_1_nearest_O_Å": [0.967, 0.967, 0.967], "mean_distance_from_Zn_to_its_4_nearest_O_Å": [2.011, 2.022, 2.035]}, "(+1/0)_above_the_valence_band_eV": [0.112, 0.158, 0.206]}, "biaxial_strain_on_(0 0 1)": {"strain_%": [-2.0, -1.0, 0.0, 1.0, 2.0], "stress_GPa": [-5.47, -2.64, 0.0, 2.47, 4.77], "volume_change_per_unit_strain": 0.71, "band_gap_eV": [3.303, 3.166, 3.032, 2.904, 2.783], "rise_of_the_valence_top_beyond_its_mean_slope_meV": [0, 0, 0, -1, -5], "charge_+1": {"change_in_formation_energy_meV": [-30, -23, 0, 36, 80], "the_same_at_the_conduction_band_meV": [240, 111, 0, -93, -169], "mean_distance_from_H_to_its_1_nearest_O_Å": [0.965, 0.963, 0.962, 0.961, 0.96], "mean_distance_from_Zn_to_its_4_nearest_O_Å": [1.998, 2.004, 2.014, 2.026, 2.039]}, "charge_0": {"change_in_formation_energy_meV": [15, 3, 0, 5, 15], "mean_distance_from_H_to_its_1_nearest_O_Å": [0.972, 0.969, 0.967, 0.966, 0.967], "mean_distance_from_Zn_to_its_4_nearest_O_Å": [2.016, 2.016, 2.022, 2.033, 2.048]}, "(+1/0)_above_the_valence_band_eV": [0.203, 0.184, 0.158, 0.128, 0.093]}, "uniaxial_stress_along_[1 0 0]": {"strain_%": [-1.0, 0.0, 1.0], "stress_GPa": [-1.73, 0.0, 1.7], "volume_change_per_unit_strain": 0.24, "band_gap_eV": [3.063, 3.032, 3.002], "charge_+1": {"change_in_formation_energy_meV": [-7, 0, 6], "the_same_at_the_conduction_band_meV": [24, 0, -25], "mean_distance_from_H_to_its_1_nearest_O_Å": [0.962, 0.962, 0.962], "mean_distance_from_Zn_to_its_4_nearest_O_Å": [2.011, 2.014, 2.018]}, "charge_0": {"change_in_formation_energy_meV": [4, 0, -4], "mean_distance_from_H_to_its_1_nearest_O_Å": [0.966, 0.967, 0.967], "mean_distance_from_Zn_to_its_4_nearest_O_Å": [2.02, 2.022, 2.026]}, "(+1/0)_above_the_valence_band_eV": [0.169, 0.158, 0.148]}}, "run_times": ["HSE06 relaxation and search for lower states of the perfect supercell, in the DFT code (168 atoms): 39 s on one H100.", "HSE06 relaxation and search for lower states, in the DFT code, 2 runs (169 atoms): 31 to 47 s each on one H200.", "HSE06 relaxations and searches for lower states under strain of the perfect supercell, in the DFT code, 3 runs (168 atoms): 62 to 110 s each on one H200.", "HSE06 relaxations and searches for lower states under strain, in the DFT code, 2 runs (169 atoms): 220 to 276 s each on one H200.", "DD-r²SCAN relaxation and search for lower states of the perfect supercell, in the DFT code (168 atoms): 48 s on one H200.", "DD-r²SCAN relaxation and search for lower states, in the DFT code, 2 runs (169 atoms): 49 to 61 s each on one H200.", "r²SCAN relaxation and search for lower states of the perfect supercell, in the DFT code (168 atoms): 88 s on 16 vCPUs (AMD EPYC).", "r²SCAN relaxation and search for lower states, in the DFT code, 2 runs (169 atoms): 93 to 432 s each on 16 vCPUs (AMD EPYC).", "HSEsol relaxation and search for lower states of the perfect supercell, in the DFT code (168 atoms): 53 s on one H200.", "HSEsol relaxation and search for lower states, in the DFT code, 2 runs (169 atoms): 55 to 84 s each on one H200."]}